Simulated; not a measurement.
{"property": "segregation of a dopant, solute or vacancy to a planar fault", "host": "RhAl", "host_structure": "B2", "fault": "antiphase boundary on (1 1 0), with a shift of 1/2[1 -1 1]", "guest": "Ga on a site of Rh", "series": ["Guests on sites of Rh at the antiphase boundary on (1 1 0), with a shift of 1/2[1 -1 1] in B2 RhAl"], "definition": "A segregation energy is that of the cell with the guest at a site, less that with it at the reference, 11.6 Å from the fault's middle. A negative one means that the fault binds the guest. As the clean fault relaxed, its two sides moved 0.8 Å sideways from the ideal structure's.", "method": "r²SCAN, with plane waves and PAW, in a fixed periodic cell of 132 sites, in which the faults lie 23 Å apart and the guest 8.4 Å from its images. The learned potential PET-MAD, which knows no charge, relaxed 15 starts, with the guest or its neighbours pushed off each site. r²SCAN relaxed every atom, from each ideal site, keeping each start's symmetry. The plane waves faded out smoothly about a cutoff of 450 eV, with Gaussian smearing of 0.2 eV, and energies are taken to zero width. It was relaxed on 3×3×1 k-points, and its energy is on 9×8×2. The DFT code's search for lower electronic states ran on each final structure, on the coarser mesh, and included magnetic ones. PBEsol and RPBE repeated the main sites as single points on r²SCAN's structures, at 360 and 360 eV. The structures were scaled by 0.998 for PBEsol and 1.014 for RPBE, which brings the pure host to that functional's own volume. There is no spin–orbit coupling, and no vibration or temperature. Neighbours are listed out to 3.15 Å, or to 1.22 times the nearest one's distance if that is more.", "known_errors": "These segregation energies haven't been checked against measurements. Wider or longer cells, or denser k-meshes, moved the energies of ten substitutional solutes in nonmagnetic elemental metals by 0.005 eV (5%) on average, and at most by 0.02. Larger cells weren't tried in compounds. A search with three times the starts and no symmetry changed one of 13 cases drawn at random, none of them an interstitial, by over 0.01 eV. That was Ni in TiN, by 0.06, which can leave its site in several directions. A metal's expansion is an estimate, corrected by the finer mesh's stress and a guessed stiffness, and can differ by 0.05 Å from its relaxed structure's.", "segregation_energy_on_the_site_nearest_the_fault's_middle_eV": {"r2SCAN": -1.469, "PBEsol": -1.368, "RPBE": -1.286}, "agreement": "The methods agree on the sign. They span 0.183, or 13% of their mean size.", "sites": [{"height_ang": 1.15, "segregation_energy_eV": {"r2SCAN": -1.469, "PBEsol": -1.368, "RPBE": -1.286}, "r2SCAN": {"without_the_guest": {"neighbours_ang": "2 Al at 2.518, 1 Al at 2.560, 2 Al at 2.568, 2 Al at 2.594, 1 Rh at 2.924, 2 Rh at 2.979, 2 Rh at 2.995, 1 Rh at 3.028", "bader_charge_e": -2.16}, "neighbours_ang": "2 Al at 2.635, 1 Al at 2.651, 2 Rh at 2.720, 2 Al at 2.758, 2 Al at 2.773, 1 Rh at 2.898, 1 Rh at 2.907, 1 Rh at 2.959, 1 Rh at 3.066", "move_off_the_site_ang": 0.25, "bader_charge_e": -0.4, "segregation_on_the_coarser_mesh_eV": -1.489}}, {"height_ang": 3.26, "segregation_energy_eV": {"r2SCAN": -0.43, "PBEsol": -0.385, "RPBE": -0.369}, "r2SCAN": {"without_the_guest": {"neighbours_ang": "2 Al at 2.539, 4 Al at 2.580, 2 Al at 2.648, 1 Rh at 2.924, 1 Rh at 2.955, 1 Rh at 2.972, 2 Rh at 2.979, 1 Rh at 3.028", "bader_charge_e": -2.08}, "neighbours_ang": "4 Al at 2.659, 2 Al at 2.670, 1 Rh at 2.722, 2 Al at 2.725, 1 Rh at 2.883, 2 Rh at 2.933, 1 Rh at 3.028, 1 Rh at 3.067", "move_off_the_site_ang": 0.17, "bader_charge_e": -0.53, "segregation_on_the_coarser_mesh_eV": -0.471}}, {"height_ang": 5.34, "segregation_energy_eV": {"r2SCAN": -0.083}, "r2SCAN": {"without_the_guest": {"neighbours_ang": "2 Al at 2.559, 4 Al at 2.580, 2 Al at 2.621, 1 Rh at 2.955, 2 Rh at 2.971, 3 Rh at 2.978", "bader_charge_e": -2.09}, "neighbours_ang": "2 Al at 2.627, 2 Al at 2.641, 2 Al at 2.652, 2 Al at 2.700, 1 Rh at 2.819, 1 Rh at 2.857, 1 Rh at 2.930, 1 Rh at 2.935, 1 Rh at 3.044, 1 Rh at 3.081", "move_off_the_site_ang": 0.13, "bader_charge_e": -0.6, "segregation_on_the_coarser_mesh_eV": -0.111}}, {"height_ang": 9.54, "segregation_energy_eV": {"r2SCAN": -0.002}, "r2SCAN": {"without_the_guest": {"neighbours_ang": "6 Al at 2.579, 2 Al at 2.587, 3 Rh at 2.974, 3 Rh at 2.979", "bader_charge_e": -2.13}, "neighbours_ang": "4 Al at 2.631, 2 Al at 2.636, 2 Al at 2.651, 2 Rh at 2.936, 1 Rh at 2.942, 1 Rh at 2.948, 1 Rh at 2.995, 1 Rh at 3.007", "move_off_the_site_ang": 0.03, "bader_charge_e": -0.7, "segregation_on_the_coarser_mesh_eV": -0.016}}, {"height_ang": 11.64, "role": "the reference", "stands_at_eV": 0.0, "r2SCAN": {"without_the_guest": {"neighbours_ang": "8 Al at 2.580, 6 Rh at 2.978", "bader_charge_e": -2.14}, "neighbours_ang": "4 Al at 2.633, 4 Al at 2.639, 2 Rh at 2.935, 4 Rh at 2.976", "move_off_the_site_ang": 0.0, "bader_charge_e": -0.71}}], "relaxation_volume_at_the_reference_from_the_cell's_pressure_r2SCAN_ang3": 4.2, "clean_fault_r2SCAN": {"energy_mJ_per_m2": 744, "expansion_along_the_normal_ang": 0.2, "volume_for_each_site_ang3": 13.33}, "perfect_crystal_r2SCAN": {"space_group": "Pm-3m (221)", "unstrained_cell_to_which_the_indices_refer": {"a_ang": 2.979, "b_ang": 2.979, "c_ang": 2.979, "alpha": 90.0, "beta": 90.0, "gamma": 90.0}, "bulk_modulus_at_fixed_shape_and_sites_GPa": 213}, "structures_r2SCAN": {"about": "The atoms are those nearest the guest, in Å from it, with z along the fault's normal.", "cell_ang": [[0.0, 8.425, 0.0], [-8.936, 0.0, 0.0], [-1.489, 0.828, 23.366]], "at_a_height_of_1.15_ang": ["Ga 0.000 0.000 0.000", "Al 1.585 -2.101 0.110", "Al -1.588 -2.100 0.109", "Al -0.007 1.347 -2.284", "Rh 1.469 -0.818 -2.135", "Rh -1.476 -0.818 -2.136", "Al 1.528 0.067 2.294", "Al -1.531 0.067 2.293", "Al -1.551 2.297 0.105", "Al 1.548 2.298 0.105", "Rh 2.886 0.143 0.218", "Rh -2.896 0.143 0.220", "Rh -0.001 -1.971 2.207", "Rh -0.001 2.115 2.220", "Al -0.006 -2.943 -2.108", "Al 2.981 1.276 -2.113", "Al -2.992 1.276 -2.113", "Rh -0.002 -4.085 0.194", "Rh 2.982 -2.036 2.297", "Rh -2.984 -2.036 2.298", "Rh 1.486 3.363 -2.205", "Rh -1.494 3.363 -2.206", "Al -0.005 -0.783 -4.224", "Rh 2.972 2.170 2.293", "Rh -2.975 2.170 2.293", "Rh -0.002 0.060 4.365", "Al 2.993 -2.949 -2.127", "Al -3.004 -2.949 -2.126", "Rh 1.498 1.319 -4.316", "Rh -1.510 1.319 -4.316"], "at_the_reference": ["Ga 0.000 0.000 0.000", "Al -1.513 2.154 0.001", "Al -1.513 -2.155 -0.001", "Al 1.513 2.155 0.001", "Al 1.513 -2.154 -0.001", "Al -1.514 0.001 2.161", "Al -1.515 -0.001 -2.161", "Al 1.515 0.001 2.161", "Al 1.514 -0.001 -2.161", "Rh 2.935 0.000 0.000", "Rh -2.935 0.000 0.000", "Rh 0.000 2.103 -2.104", "Rh 0.000 -2.103 2.104", "Rh 0.000 -2.106 -2.105", "Rh 0.000 2.106 2.105", "Rh 0.000 -0.001 -4.212", "Rh -2.978 -2.105 2.107", "Rh 0.000 0.001 4.212", "Rh 2.978 2.105 -2.107", "Rh -2.978 2.105 -2.107", "Rh 2.978 -2.105 2.107", "Rh -2.978 2.107 2.108", "Rh 0.000 4.213 0.000", "Rh 2.978 -2.107 -2.108", "Rh 2.979 2.107 2.107", "Rh -2.979 -2.107 -2.107"]}, "run_times": ["r²SCAN relaxation of the perfect crystal, in the DFT code (2 atoms): 13 s on 8 vCPUs (AMD EPYC).", "a search of a boundary's structures on the learned potential PET-MAD (22 atoms): 45 s on 16 vCPUs (AMD EPYC).", "r²SCAN relaxation of a fault, with single points of it and of the perfect crystal, in the DFT code (22 atoms): 514 s on 16 vCPUs (AMD EPYC).", "a search of a guest's sites and forms on the learned potential PET-MAD (132 atoms): 39 s on 16 vCPUs (AMD EPYC).", "r²SCAN runs of the wide cell without a guest, in the DFT code, 2 runs (132 atoms): 329 to 415 s each on 16 vCPUs (AMD EPYC, AMD EPYC 9755).", "r²SCAN relaxation and single point of a guest at one site, in the DFT code, 5 runs (132 atoms): 761 to 2,994 s each on 16 vCPUs (AMD EPYC, AMD EPYC 9755, Intel Xeon, Intel Xeon Platinum 8488C).", "PBEsol search for the perfect crystal's volume, in the DFT code (2 atoms): 5 s on 8 vCPUs (AMD EPYC).", "PBEsol single points on r²SCAN's structures, in the DFT code, 3 runs (132 atoms): 580 to 636 s each on 16 vCPUs (Intel Xeon 6975P-C).", "RPBE search for the perfect crystal's volume, in the DFT code (2 atoms): 7 s on 8 vCPUs (AMD EPYC).", "RPBE single points on r²SCAN's structures, in the DFT code, 3 runs (132 atoms): 438 to 725 s each on 16 vCPUs (AMD EPYC 9755, Intel Xeon, Intel Xeon 6975P-C)."]}